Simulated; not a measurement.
{"property": "how strain changes a point defect's energies", "host": "monoclinic ZrO2", "formula": "ZrO2", "defect": "Si on a site of Zr paired with Y on a site of Zr", "symbol": "Si_Zr–Y_Zr", "method": "Plane-wave PAW DFT, in a supercell of 144 sites with one k-point away from Γ, Gaussian smearing of 0.01 eV and no symmetry, at 0 K and without vibrations, dispersion or spin–orbit coupling. Each charge starts from its own lowest site, structure and spin, which a search of many sites, rebonded shapes and random moves had found in r²SCAN and HSE06, without strain and with an older build. HSE06 relaxed the atoms to 0.005 eV/Å without strain, and to 0.01 at each strain of the series. DD-r²SCAN and r²SCAN each moved the atoms again, without strain. Each method has its own lattice and elastic constants, and its cutoff's middle is 510 eV in HSE06, 570 eV in DD-r²SCAN and 570 eV in r²SCAN. DD-r²SCAN is a dielectric-dependent global hybrid on r²SCAN, whose 20.6% of exact exchange is the inverse of r²SCAN's optical permittivity. Each relaxed cell was searched for lower electronic states. A strained one starts from the unstrained structure and magnetic order, so another form may come lower under strain. Dipoles come from the stress less the perfect supercell's, averaged over the defect's own symmetry. Charged formation energies have Kumagai and Oba's correction, with r²SCAN's static permittivity and its slope in the strain. Their dipoles take the band edge's own slope, in place of the program's estimated offset.", "known_error": "Against measurements, and as a share of their mean size, HSE06 missed the volumes of 12 dopants in Si, Ge, GaAs and diamond by 20% on average, the pressure shifts of 16 levels in Si, Ge, GaAs and InP by 19%, and the traceless dipoles of 6 defects in Si and diamond by 26%, with every clear sign right. Most of those levels' shifts are largely the band's own. No other host was checked, and so no oxide or nitride.", "definitions": "Strain and stress are positive in tension. The conventional cell's a lies along x and its b in the plane of x and y, and tensors are listed as xx, yy, zz, yz, xz and xy. The elastic dipole is minus the formation energy's slope in the strain, with the atoms' chemical potentials fixed. The relaxation volume is that energy's slope in the pressure, where 1 Å³ is 6.24 meV/GPa. It's the crystal's change of volume at a fixed number of sites. An atom's listed neighbours are only its nearest, and may leave out bonds that are over about a tenth longer. A charged defect's values depend on where its electrons go, and have the Fermi level tied to the valence band's top unless they name the conduction band. Where a strain splits either edge, dipoles and slopes take its mean, while the series takes the highest valence state and the lowest conduction one. Under biaxial strain the crystal is a film on the named plane with a free face, and under uniaxial stress a bar along the named direction with free sides, both by linear elasticity. The values hold only for the printed form and its copies under the host's symmetry. Any form on an unlike site or along an unlike bond wasn't strained, though it can lie close in energy and have slopes of the other sign.", "notes": ["By the search it can also take the charge -3, 0 and +1, at which it wasn't strained."], "host_crystal": {"space_group": "P2_1/c", "a_b_c_Å": {"HSE06": [5.15, 5.197, 5.323], "DD-r²SCAN": [5.135, 5.199, 5.305], "r²SCAN": [5.153, 5.225, 5.33]}, "β_in_HSE06_degrees": 99.6, "volume_per_atom_Å3": {"HSE06": 11.71, "DD-r²SCAN": 11.65, "r²SCAN": 11.8}, "bulk_modulus_GPa": {"HSE06": 203, "DD-r²SCAN": 185, "r²SCAN": 176}, "elastic_constants_in_HSE06_GPa": {"C11": 344, "C12": 177, "C13": 107, "C15": 45, "C22": 393, "C23": 170, "C25": -6, "C33": 293, "C35": 1, "C44": 87, "C46": -10, "C55": 92, "C66": 130}, "band_gap_eV": {"HSE06": 5.3, "DD-r²SCAN": 6.02, "r²SCAN": 4.15}, "gap_under_pressure_meV_per_GPa": {"HSE06": -3.6, "DD-r²SCAN": 1.9, "r²SCAN": 0.8}, "dipole_to_add_per_unit_charge_for_the_conduction_band_in_HSE06_eV": [0.1, 3.7, -3.5, 0.0, -2.1, 0.0]}, "states": [{"charge": -1, "net_spin_μB": 0, "structure_in_HSE06": {"point_group_within_0.1_Å": "1", "in_words": "One Si has 4 O at 1.63 to 1.69 Å, and lies 0.81 Å from a site of Zr, which in the perfect crystal has 7 neighbours at a mean 2.15 Å. One Y has 7 O at 2.14 to 2.38 Å, and lies on a site of Zr, which in the perfect crystal has 7 neighbours at a mean 2.15 Å. The host's other largest moves are O by 0.53 Å, O by 0.40 Å and O by 0.39 Å.", "nearest_atoms_Å": ["Si 1.17 -1.52 -0.43", "Y -1.17 1.52 0.43", "O 0.25 -0.18 -0.39", "O 0.55 -2.54 0.68", "O 0.65 -2.02 -1.92", "O 2.76 -2.00 -0.77", "O 0.58 2.69 0.81", "O -0.44 0.82 2.41", "O -1.98 3.08 -1.02", "O -2.34 0.45 -1.25", "O -2.87 0.38 1.47", "O -2.41 3.13 1.68"]}, "Bader_charges_and_volumes_in_HSE06": "Si +3.28 e and 3.2 Å³; Y +2.27 e and 11.8 Å³; the perfect host's O -1.36 e and 12.7 Å³; the perfect host's Zr +2.73 e and 9.8 Å³", "elastic_dipole_eV": {"HSE06": [11.7, 6.4, 15.6, -0.6, 4.0, 2.2], "DD-r²SCAN": [12.7, 5.8, 18.2, -0.2, 3.8, 1.9], "r²SCAN": [12.1, 5.6, 17.1, -0.3, 3.7, 1.9]}, "relaxation_volume_Å3": {"HSE06": 9.5, "DD-r²SCAN": 12.7, "r²SCAN": 12.5}, "relaxation_volume_with_the_Fermi_level_at_the_conduction_band_Å3": {"HSE06": 10.1, "DD-r²SCAN": 12.4, "r²SCAN": 12.4}, "slopes_of_the_formation_energy": {"meV_per_%_of_biaxial_strain": {"(0 0 1)": {"HSE06": -15, "DD-r²SCAN": 12, "r²SCAN": 9}}, "meV_per_%_of_strain_under_uniaxial_stress": {"[1 0 0]": {"HSE06": -50, "DD-r²SCAN": -75, "r²SCAN": -68}}}}], "agreement_of_the_methods": "Each of the defect's volumes and slopes has 3 methods. Of the 4 that aren't close to zero, they differ on the sign of 1 (the biaxial slope for the charge -1 on (0 0 1)), and their range is a median 29% of the largest size.", "series_in_HSE06": {"hydrostatic_pressure": {"volume_change_%": [-1.5, 0.0, 1.5], "pressure_GPa": [2.91, 0.0, -3.05], "band_gap_eV": [5.294, 5.296, 5.311], "charge_-1": {"change_in_formation_energy_meV": [193, 0, -172], "mean_distance_from_Si_to_its_4_nearest_O_Å": [1.654, 1.653, 1.652], "mean_distance_from_Y_to_its_7_nearest_O_Å": [2.273, 2.286, 2.3]}}, "biaxial_strain_on_(0 0 1)": {"strain_%": [-2.0, -1.0, 0.0, 1.0, 2.0], "stress_GPa": [-8.19, -4.09, 0.0, 3.97, 7.74], "volume_change_per_unit_strain": 1.05, "band_gap_eV": [5.553, 5.396, 5.296, 5.226, 5.17], "rise_of_the_valence_top_beyond_its_mean_slope_meV": [-42, -12, 0, -10, -36], "charge_-1": {"change_in_formation_energy_meV": [-56, -6, 0, -34, -106], "mean_distance_from_Si_to_its_4_nearest_O_Å": [1.648, 1.65, 1.653, 1.654, 1.654], "mean_distance_from_Y_to_its_7_nearest_O_Å": [2.27, 2.277, 2.286, 2.297, 2.308]}}, "uniaxial_stress_along_[1 0 0]": {"strain_%": [-1.0, 0.0, 1.0], "stress_GPa": [-2.3, 0.0, 2.43], "volume_change_per_unit_strain": 0.47, "band_gap_eV": [5.296, 5.296, 5.285], "charge_-1": {"change_in_formation_energy_meV": [51, 0, -49], "mean_distance_from_Si_to_its_4_nearest_O_Å": [1.653, 1.653, 1.652], "mean_distance_from_Y_to_its_7_nearest_O_Å": [2.283, 2.286, 2.29]}}}, "run_times": ["HSE06 relaxation and search for lower states of the perfect supercell, in the DFT code (144 atoms): 37 s on one H200.", "HSE06 relaxation and search for lower states, in the DFT code (144 atoms): 34 s on one H100.", "HSE06 relaxations and searches for lower states under strain of the perfect supercell, in the DFT code, 2 runs (144 atoms): 54 to 107 s each on one H100.", "HSE06 relaxations and searches for lower states under strain of the perfect supercell, in the DFT code (144 atoms): 51 s on one H200.", "HSE06 relaxations and searches for lower states under strain, in the DFT code (144 atoms): 218 s on one H100.", "DD-r²SCAN relaxation and search for lower states of the perfect supercell, in the DFT code (144 atoms): 49 s on one H200.", "DD-r²SCAN relaxation and search for lower states, in the DFT code (144 atoms): 46 s on one H100.", "r²SCAN relaxation and search for lower states of the perfect supercell, in the DFT code (144 atoms): 147 s on 8 vCPUs (AMD EPYC).", "r²SCAN relaxation and search for lower states, in the DFT code (144 atoms): 330 s on 8 vCPUs (AMD EPYC 9755)."]}